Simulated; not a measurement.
{"film": "amorphous In–Sn oxide (In:Sn = 5:1)", "defect": "an oxygen vacancy", "series": "Oxygen vacancies in amorphous In–Sn oxide (In:Sn = 5:1), from site to site", "method": "Plane-wave PAW DFT in our DFT code, at the one k-point (¼, ¼, ¼) and at the film's own fixed lattice. r²SCAN found the structures, with the middle of a smooth cutoff at 330 eV in the searches and then at 540 eV. HSE06, DD-PBE0 and HISS are single points at those structures, at 510 eV. DD-PBE0 has 1/ε∞ = 0.242 of exact exchange, by the film's calculated ε∞, and HISS is a double range-separated hybrid. An even number of electrons was relaxed without spin, and then tested for a lower magnetic state in r²SCAN, but in the hybrids only at saddles with a narrow gap. \"HSE06, relaxed\" is no single point, but has each structure converged again in HSE06. At each charge DFT relaxed starting structures about the site, and for a full shell that stayed there a learned potential proposed more. The lowest form at the site was taken, which needn't be the lowest in the cell. Where hops were searched, it then settled, step by step, into any lower minimum that it reaches with its electrons kept, either over less than 0.2 eV or, if that minimum is no hop away, by a way no higher than its lowest hop. Values are for the settled form unless they say otherwise. A vacancy lies at that O site of the perfect film which is left over when all O are matched to those by the least movement, so it can move while trapped electrons stay on some of the same metals. An ionised one often settles at another site, and its main level then includes that move. Annealing, which wasn't done, would let an ionised one find lower sites and the glass close up further about it, and so raise its levels. Where no other start held two electrons, some moved metals or an O by 1 to 3 Å to make room for them, and how fast such a form arises is unknown. A hop moves an O or H by over 1.5 Å to another site, or changes what an H is bonded to. It keeps any trapped electrons at every minimum and saddle on its way, and in r²SCAN has a barrier back of at least 0.15 eV. Its barrier is r²SCAN's highest saddle over the start, with no zero-point energy or correction for images. Where it has several, those within 0.1 eV of that one were tested too, and some lower ones, as where its prefactor is large. Its rate adds the waiting time over any of them that lengthens the wait by a quarter or more in some method. An untested one may still be the slowest. A rate is along that one way, and counts no time in any minimum but the start. A hop's end may fall further. A single hop may be undone, so these aren't the activation energies of diffusion. Climbing-image nudged elastic bands (NEBs) ran towards the likeliest neighbouring minima. A saddle was sought at each hump, and any that converged was relaxed down both sides, until saddles, or NEBs with no hump, joined the two ends, or a few rounds had run. The lowest hops found are given, with each sort of end in turn. Rates are from harmonic transition-state theory with quantum modes and no thermal expansion, times Skodje and Truhlar's tunnelling factor for a parabolic barrier. A prefactor is one saddle's rate divided by exp(−barrier/kT), so it includes the zero-point energy, which the barrier leaves out. Every method's rate has r²SCAN's prefactor, in which any other mode within 15 cm⁻¹ of zero counts as 15. The modes are the whole cell's, at the lower cutoff. Structures and charges are r²SCAN's. A metal counts as bonded to O and to H within 2.65 and 2.45 Å for In and 2.6 and 2.35 Å for Sn. A bond to O is broken or made if it passes that by 0.15 Å on both sides. Coordinates are in Å from the O, the vacant site, the H or the middle of two H.", "film's_making": "The film is modelled by 6 cubic and periodic cells of 155 atoms, with no surface and no hydrogen of their own. They're fully oxidised (In at +3, Sn at +4), so no cation dopes them, and they have no carriers. A learned potential cooled each from a melt, at 30 K/ps from 1,900 to 700 K, at no pressure. Its cations began mixed at random, and cells so small can't show whether they would separate. 3 more of this film's cells were dropped for beginning to crystallise. r²SCAN relaxed the cells to zero pressure, though a cube keeps a shear stress, mostly of 1 to 2 GPa, and aged them: it put a vacancy (neutral, and +2) or a proton at each O, or a hydride beside each metal atom, relaxed, undid that and relaxed again, and kept forms that were over 0.04 eV lower with no O–O or metal–metal bond. A wider search can still find lower ones. A sputtered or ALD film isn't made so, and its structure may differ.", "known_errors": "A random sample of defects was repeated, across some tens of amorphous oxides of In or Sn with various other cations. At the same structures, 55 r²SCAN barriers differed in VASP by 0.04 eV (root mean square; 5% of their mean). Against the RPA at the same structures, 227 barriers differed by 14% of their mean in r²SCAN, 8% in HSE06, 7% in DD-PBE0 and 18% in HISS (root mean squares). On average r²SCAN's were 7% lower, and HISS's 7% higher. The following tests are of the same methods in amorphous In–Ga–Zn oxides, and not in this film. At 34 sites r²SCAN's search was repeated with twice the effort and another seed. Of their 50 lowest barriers, 37 stayed within 0.05 eV. The rest moved by a median of 24%, and three several-fold, mostly as the defect began in another form. At the full cutoff and with opposite finite differences, 12 hops' r²SCAN prefactors moved by 0.08 of a decade (root mean square; 20%), but the harmonic approximation itself wasn't tested. Converged again in cells eight times as large, in r²SCAN at the lower cutoff, 61 barriers moved by 0.10 eV (root mean square; 12% of their mean), and most where the defect rearranges the film widely. Nine more had saddles whose filled level lay over r²SCAN's conduction edge or within 0.3 eV of it, and at least four of those ionised. Even with their electrons kept at the defect, the nine fell by 25% on average (17% in HSE06 at those structures), and two by over 75%. ", "lab_check": "Nothing that this method gives for defects in this film has been checked against measurements. Against six measured amorphous oxides with Sn or Mg, HSE06's gaps were on average 31% too narrow, and HISS's and DD-PBE0's 12 and 15% off (root mean squares). What follows is of the same method in oxides of In, Ga and Zn alone. We found no measured barrier or rate that is known to be this defect's, so these values are unchecked. Models of films' anneals and transistors' drift that were built on like calculations have missed their tests against measurements.", "cell": {"atoms": "In50 Sn10 O95", "side_Å": 12.69, "film's_density_g/cm³": 6.92}, "site": "cell 6, site 135 (In4), an O that was chosen at random, apart from its cell's others", "charges": [{"charge": "+2", "start": {"vacant_O_site_in_the_perfect_film": {"its_metals_(and_how_many_O_each_has)": "In at 2.07 Å (6 O), In at 2.12 Å (5 O), In at 2.35 Å (6 O), In at 2.42 Å (6 O)", "Bader_charge_e": -1.26, "electron's_potential_energy_over_the_mean_at_O_eV": 0.58}}, "search": "11 relaxations at neighbouring places, 12 NEBs and 12 saddles", "hops": [{"hop": "the vacancy moves", "saddles_on_the_way": 1, "film's_change": {"furthest_move": "O by 1.96 Å", "move_over_0.5_Å": "1 O and 1 In", "bonds_broken": "2 In–O and 1 Sn–O", "bonds_made": "1 In–O"}, "saddle": {"its_unstable_mode_moves_most": "O", "moving_O's_metals": "In at 2.00 Å (4 O), In at 2.04 Å (6 O)", "atoms_within_3.5_Å_of_the_moving_O_xyz": "O 0.00 0.00 0.00; In 0.58 -0.39 -1.87; In -0.16 -1.32 1.55; O -0.76 1.15 2.05; In -1.33 2.37 0.41; In 1.40 1.68 1.71; O -0.94 -2.77 -0.03; O 0.81 2.89 0.17; O 1.21 1.44 -2.46; O 1.61 -0.52 2.68; O -1.14 -1.38 -2.64; Sn -2.44 -1.85 -1.07", "imaginary_wavenumber_cm⁻¹": 124}, "end": {"metals_about_the_emptied_site": "In3Sn"}, "end_over_the_start_eV": {"r²SCAN": 0.33, "HSE06": 0.3, "DD-PBE0": 0.3, "HISS": 0.26, "HSE06, relaxed": 0.29}, "barrier_eV": {"r²SCAN": 0.64, "HSE06": 0.63, "DD-PBE0": 0.64, "HISS": 0.64, "HSE06, relaxed": 0.63}, "barrier's_range_across_methods": {"eV": 0.01, "percent_of_their_mean": 2}, "zero-point_change_eV": 0.0, "rates": {"100 °C": {"prefactor_THz": 2.3, "log10_of_the_rate_per_second": {"r²SCAN": 3.7, "HSE06": 3.8, "DD-PBE0": 3.8, "HISS": 3.7, "HSE06, relaxed": 3.8}, "range_in_decades": 0.1}, "250 °C": {"prefactor_THz": 2.4, "log10_of_the_rate_per_second": {"r²SCAN": 6.2, "HSE06": 6.3, "DD-PBE0": 6.3, "HISS": 6.2, "HSE06, relaxed": 6.3}, "range_in_decades": 0.1}, "400 °C": {"prefactor_THz": 2.5, "log10_of_the_rate_per_second": {"r²SCAN": 7.6, "HSE06": 7.6, "DD-PBE0": 7.6, "HISS": 7.6, "HSE06, relaxed": 7.7}, "range_in_decades": 0.1}}}, {"hop": "the vacancy moves", "saddles_on_the_way": 1, "film's_change": {"furthest_move": "O by 1.97 Å", "move_over_0.5_Å": "2 O", "bonds_broken": "3 In–O", "bonds_made": "5 In–O"}, "saddle": {"its_unstable_mode_moves_most": "O", "moving_O's_metals": "In at 2.29 Å (6 O), In at 2.31 Å (6 O), In at 2.32 Å (6 O)", "atoms_within_3.5_Å_of_the_moving_O_xyz": "O 0.00 0.00 0.00; In -1.86 0.80 1.06; In 1.49 1.00 1.45; In -1.00 -1.40 -1.56; In 2.37 -1.09 -0.60; O 1.81 -1.14 1.73; O -1.48 -1.33 2.03; O -0.43 0.27 -2.81; In 0.11 -2.51 1.47; O -0.29 1.71 2.38; O -2.86 -0.63 -0.39; O 2.99 0.83 -0.03; In -1.44 1.90 -2.17; O -1.31 -2.96 -0.13", "imaginary_wavenumber_cm⁻¹": 96}, "end": {"metals_about_the_emptied_site": "In3"}, "end_over_the_start_eV": {"r²SCAN": 0.29, "HSE06": 0.49, "DD-PBE0": 0.48, "HISS": 0.73, "HSE06, relaxed": 0.48}, "barrier_eV": {"r²SCAN": 0.74, "HSE06": 0.93, "DD-PBE0": 0.92, "HISS": 1.17, "HSE06, relaxed": 0.94}, "barrier's_range_across_methods": {"eV": 0.43, "percent_of_their_mean": 46}, "zero-point_change_eV": -0.07, "rates": {"100 °C": {"prefactor_THz": 45.0, "log10_of_the_rate_per_second": {"r²SCAN": 3.7, "HSE06": 1.1, "DD-PBE0": 1.2, "HISS": -2.1, "HSE06, relaxed": 1.0}, "range_in_decades": 5.8}, "250 °C": {"prefactor_THz": 34.0, "log10_of_the_rate_per_second": {"r²SCAN": 6.4, "HSE06": 4.6, "DD-PBE0": 4.7, "HISS": 2.3, "HSE06, relaxed": 4.5}, "range_in_decades": 4.2}, "400 °C": {"prefactor_THz": 30.0, "log10_of_the_rate_per_second": {"r²SCAN": 8.0, "HSE06": 6.5, "DD-PBE0": 6.6, "HISS": 4.7, "HSE06, relaxed": 6.5}, "range_in_decades": 3.2}}}, {"hop": "the vacancy moves", "saddles_on_the_way": 2, "film's_change": {"furthest_move": "O by 2.87 Å", "move_over_0.5_Å": "3 O and 2 In", "bonds_broken": "5 In–O", "bonds_made": "4 In–O"}, "saddle": {"its_unstable_mode_moves_most": "O", "moving_O's_metals": "In at 2.06 Å (5 O), In at 2.13 Å (5 O), In at 2.16 Å (6 O)", "atoms_within_3.5_Å_of_the_moving_O_xyz": "O 0.00 0.00 0.00; In 0.77 1.22 1.47; In -0.58 -0.70 -1.92; In -1.28 -1.33 1.13; O -2.42 -0.38 -0.86; O 0.68 -0.95 2.43; O 2.59 0.38 0.97; O -2.15 0.55 1.71; In -2.52 1.63 -0.01; O 0.26 0.83 -2.94; O 0.52 -2.31 -2.56", "imaginary_wavenumber_cm⁻¹": 66}, "end": {"metals_about_the_emptied_site": "In4"}, "end_over_the_start_eV": {"r²SCAN": 0.7, "HSE06": 0.73, "DD-PBE0": 0.73, "HISS": 0.81, "HSE06, relaxed": 0.71}, "barrier_eV": {"r²SCAN": 1.0, "HSE06": 1.02, "DD-PBE0": 1.02, "HISS": 1.08, "HSE06, relaxed": 1.0}, "barrier's_range_across_methods": {"eV": 0.08, "percent_of_their_mean": 8}, "zero-point_change_eV": 0.0, "rates": {"100 °C": {"prefactor_THz": 1.9, "log10_of_the_rate_per_second": {"r²SCAN": -1.3, "HSE06": -1.5, "DD-PBE0": -1.5, "HISS": -2.3, "HSE06, relaxed": -1.2}, "range_in_decades": 1.1}, "250 °C": {"prefactor_THz": 1.9, "log10_of_the_rate_per_second": {"r²SCAN": 2.6, "HSE06": 2.5, "DD-PBE0": 2.4, "HISS": 1.9, "HSE06, relaxed": 2.7}, "range_in_decades": 0.8}, "400 °C": {"prefactor_THz": 1.9, "log10_of_the_rate_per_second": {"r²SCAN": 4.8, "HSE06": 4.7, "DD-PBE0": 4.6, "HISS": 4.2, "HSE06, relaxed": 4.8}, "range_in_decades": 0.6}}}]}, {"charge": "0", "start": {"vacant_O_site_in_the_perfect_film": {"its_metals_(and_how_many_O_each_has)": "In at 2.07 Å (6 O), In at 2.12 Å (5 O), In at 2.35 Å (6 O), In at 2.42 Å (6 O)", "Bader_charge_e": -1.26, "electron's_potential_energy_over_the_mean_at_O_eV": 0.58}, "trapped_electrons": {"of_the_highest_filled_level": "In with 3 O has 21% (and gains 0.77 e), In with 4 O has 8% (and gains 0.27 e)", "closest_of_those_metals": "In–In at 2.99 Å, against 4.75 in the perfect film"}}, "search": "12 relaxations at neighbouring places, 7 NEBs and 6 saddles", "ionising": "It can give electrons to the conduction band. In r²SCAN the lowest such way found has its top 0.00 eV over the start. That is only an upper bound, and has no rate, since the band lies well over its true edge at this k-point.", "hops": "None with a converged saddle and its electrons trapped all the way was found within about 3.5 eV, which doesn't show that there is none.", "notes": ["The search went on past any minimum in which its electrons stayed on the same two metals, or in the same lone pair of a Sn, Sb or Ge, and counted that as its own site."]}], "note_on_the_runs": "A run of rough relaxations has up to four, with the time of all and the steps of the longest.", "run_times": ["rough r²SCAN relaxations of a search, in our DFT code, 6 runs (154 atoms): 285 to 794 s each on 4 vCPUs (AMD EPYC, Intel Xeon).", "rough r²SCAN bands, with their saddles and descents, in our DFT code, 19 runs (154 atoms): 176 to 4,595 s each on 4 vCPUs (AMD EPYC, Intel Xeon).", "r²SCAN saddle search and single point, in our DFT code, 3 runs (154 atoms): 185 to 328 s each on 8 vCPUs (AMD EPYC, Intel Xeon).", "single points in HSE06, DD-PBE0, HISS, with the search for lower states, in our DFT code (154 atoms): 1,624 s on 16 vCPUs (Intel Xeon).", "HSE06 saddle search and single point, in our DFT code, 3 runs (154 atoms): 31 to 36 s each on one H100.", "r²SCAN relaxation and single point, in our DFT code, 4 runs (154 atoms): 144 to 291 s each on 8 vCPUs (AMD EPYC, Intel Xeon).", "single points in HSE06, DD-PBE0, HISS, with the search for lower states, in our DFT code, 5 runs (154 atoms): 39 to 50 s each on one H100.", "HSE06 relaxation and single point, in our DFT code, 2 runs (154 atoms): 19 to 23 s each on one H100.", "the whole cell's rough r²SCAN force constants, by finite differences, in our DFT code, 4 runs (154 atoms): 172 to 206 s each on one H100.", "HSE06 relaxation and single point, in our DFT code (154 atoms): 760 s on 16 vCPUs (Intel Xeon)."]}